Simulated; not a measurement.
{"material": "C222₁ Y₃TaO₇(010) on Pa-3 SrN₂O₆(100)", "family": "junctions of semiconductors and insulators", "design": {"substrate": "SrN2O6", "film": "Y3TaO7", "fit": 1}, "method": "One abrupt interface between two stoichiometric slabs in vacuum, at 0 K, with the film strained to the substrate. Indices are on the axes of each space group's standard setting. Each crystal was relaxed beforehand in r²SCAN+rVV10 in VASP. The learned potential PET-MAD ranked its faces and endings, and with D3 chose the arrangement, and but for magnetic metals and some other magnets set the film's thinning and inner displacements and each slab's far face, which DFT holds as they are. r²SCAN+rVV10 in our DFT code (PAW, 480 eV, dipole correction) relaxed up to 6 Å on each side of the interface, and the same atoms of each slab alone, for up to three pairs of endings. The values are those of the pair with the highest work of separation less the cost of its two cuts, which is the potential's less what the bare slabs gain in DFT. Band edges are those of the unstrained bulk crystals in HSE06, plus any spin–orbit shift from r²SCAN in VASP, lined up by the atoms' potentials in each slab's middle, and followed to the interface along any field there.", "check_against_measurements": {"summary": "The valence offsets were compared with published measurements on 103 pairs, whatever face was measured, and the conduction offsets on 40, many of them derived from measured gaps. They were 0.91 and 0.93 eV off (root mean square). Half of the valence offsets were within 0.38 eV, but 19 missed by over 1 eV, and the worst by 3.9 eV. Sorted afterwards, those with a face that is said to be made neutral by a partly filled plane, or with a warning of a field, did no better than predicting no change, and those with a gap of over 6 eV were about 1.2 eV off. The work and the dipole are unchecked. About a fifth of the library was added after this comparison: most of its magnets, ordered alloys and semimetals, every crystal of over 24 atoms, and those with Pr, Nd or a noble gas.", "properties": {"valence offset": {"bar": "missed, with a mean error in a change of 0.92 eV, against a bar of 0.35 and 1.76 for predicting no change", "least_change_taken_as_resolved": "0.95 eV"}, "conduction offset": {"bar": "missed, with a mean error in a change of 0.70 eV, against a bar of 0.35 and 1.42 for predicting no change", "least_change_taken_as_resolved": "0.95 eV"}}}, "warnings": ["Only those faces of SrN₂O₆ that have small cells were tried, so it may have one of lower energy.", "Nothing tests how far the two crystals would react in time, or whether this interface could be grown. Other faces, endings or oxygen contents can give very different values."], "caution": "Some of these results are doubtful; see the notes after them.", "substrate": {"formula": "SrN2O6", "space_group": "Pa-3", "lattice_lengths_A": [7.684, 7.684, 7.684], "face": "(100)", "cells_in_the_ending": 1, "outer_planes_before_relaxing": "O₄, N₂ at 0.5 Å, Sr₂O₂ at 1.7 Å, O₂ at 1.9 Å", "on_the_relaxed_bare_face": "each element's outermost atom lies at a depth of 0.0 Å for O, 0.6 Å for N and 1.9 Å for Sr", "hse06_gap_eV": 5.78, "r2scan_rvv10_gap_without_spin_orbit_coupling_eV": 4.31, "spin_orbit_coupling_included": true, "bare_ionisation_energy_eV": 9.62, "bare_electron_affinity_eV": 3.84}, "film": {"formula": "Y3TaO7", "space_group": "C222_1", "lattice_lengths_A": [7.451, 10.467, 7.424], "face": "(010)", "cells_in_the_ending": 1, "outer_planes_before_relaxing": "O, Y₂ at 1.3 Å, O₅ at 2.5 Å (the cut goes through a plane of O₆, and leaves it partly filled, with O)", "on_the_relaxed_bare_face": "each element's outermost atom lies at a depth of 0.0 Å for O, 1.2 Å for Y and 3.4 Å for Ta", "note": "The lattice lengths are the unstrained crystal's, and the bare levels the strained film's.", "hse06_gap_eV": 5.07, "r2scan_rvv10_gap_without_spin_orbit_coupling_eV": 4.06, "spin_orbit_coupling_included": true, "bare_ionisation_energy_eV": 7.14, "bare_electron_affinity_eV": 2.07}, "fit": "1 cell of Y₃TaO₇(010) on 1 of SrN₂O₆(100), with [001] along [010], in 59.0 Å² and 178 atoms; the film is strained by +3.5% and +3.1% in the plane and −2.0% along its normal", "values": {"valence_offset_eV": 2.74, "conduction_offset_eV": 2.02, "work_of_separation_J_per_m2": 0.66, "shortest_distance_across_A": 2.27, "interface_dipole_eV": 0.26, "alignment": "staggered (type II), with the lower conduction edge in SrN₂O₆ and the higher valence edge in Y₃TaO₇"}, "standard_errors": {}, "definitions": {"valence_offset_eV": "The film's valence edge less the substrate's.", "conduction_offset_eV": "The film's conduction edge less the substrate's.", "work_of_separation_J_per_m2": "The energy to part the interface into two relaxed slabs, with the film still strained.", "shortest_distance_across_A": "The shortest distance between an atom of the substrate and one of the film.", "interface_dipole_eV": "How far joining raises the film's levels against the substrate's, from where a common vacuum level puts them."}, "search": ["the learned potential PET-MAD, with D3's dispersion, relaxed 32 placings, and has a work of separation of 0.84 J/m² for this one", "SrN₂O₆ ends, before relaxing and in one cell of its face, in O₄, N₂ at 0.5 Å, Sr₂O₂ at 1.7 Å, O₂ at 1.9 Å", "Y₃TaO₇ ends, before relaxing and in one cell of its face, in O, Y₂ at 1.3 Å, O₅ at 2.5 Å (the cut goes through a plane of O₆, and leaves it partly filled, with O)", "Y₃TaO₇ is chiral, and the search may have laid it in either hand"], "other_endings": [], "bonding": "shortest distance across 2.27 Å (O–Sr, the film's atom first); contacts within 1.17 times their covalent radii and 0.7 Å of both atoms' shortest: O–Sr 1.7 per nm² at 2.27 Å, Y–O 6.8 per nm² at 2.47–2.95 Å", "structure": {"cell_A": [[7.684, 0.0, 0.0], [0.0, 7.684, 0.0], [0.0, 0.0, 56.0]], "symbols": "O O O O N N O O Sr Sr O O N N O O O O O O O O N N O O Sr Sr O O N N O O O O O O O O N N O O Sr Sr O O N N O O O O O O O O N N O O Sr Sr O O N N O O O O O O O O N N O O Sr Sr O O N N O O O O O Y Y O O O O O O Y Y Ta Ta O O O O O O O Y Y Y Y O O O O O O O Y Y Ta Ta O O O O O O O Y Y Y Y O O O O O O O Y Y Ta Ta O O O O O O O Y Y Y Y O O O O O O O Y Y Ta Ta O O O O O O Y Y O", "substrate_atoms": 90, "positions_from_the_learned_potential_A": [[5.63, 3.28, 7.38], [5.9, 7.11, 7.38], [7.39, 2.01, 7.62], [4.14, 5.86, 7.62], [5.25, 6.26, 8.0], [6.28, 2.42, 8.0], [5.74, 5.78, 9.08], [5.78, 1.94, 9.08], [7.62, 0.01, 9.32], [3.91, 3.85, 9.32], [2.25, 1.55, 9.3], [1.59, 5.4, 9.3], [2.69, 1.15, 10.4], [1.15, 4.99, 10.4], [0.22, 5.59, 10.97], [3.62, 1.75, 10.96], [1.66, 3.98, 10.94], [2.17, 0.14, 10.94], [5.99, 0.17, 11.43], [5.53, 4.0, 11.44], [4.03, 5.57, 11.48], [7.5, 1.72, 11.48], [5.05, 5.03, 11.97], [6.48, 1.19, 11.97], [5.59, 5.52, 12.98], [5.94, 1.68, 12.98], [0.0, 3.84, 13.15], [3.84, 0.0, 13.15], [2.1, 2.17, 13.32], [1.74, 6.01, 13.32], [2.65, 2.65, 14.35], [1.2, 6.49, 14.35], [3.67, 2.1, 14.83], [0.17, 5.94, 14.83], [1.68, 7.52, 14.9], [2.17, 3.67, 14.9], [6.01, 3.67, 15.25], [5.52, 7.52, 15.25], [7.52, 2.1, 15.32], [4.01, 5.94, 15.32], [5.04, 6.49, 15.8], [6.49, 2.65, 15.8], [5.59, 6.01, 16.83], [5.94, 2.17, 16.83], [0.0, 0.0, 16.99], [3.84, 3.84, 16.99], [2.1, 1.68, 17.16], [1.74, 5.52, 17.16], [2.65, 1.2, 18.19], [1.2, 5.04, 18.19], [0.17, 5.59, 18.67], [3.67, 1.74, 18.67], [1.68, 4.01, 18.74], [2.17, 0.17, 18.74], [6.01, 0.17, 19.09], [5.52, 4.01, 19.09], [4.01, 5.59, 19.16], [7.52, 1.74, 19.16], [5.04, 5.04, 19.64], [6.49, 1.2, 19.64], [5.59, 5.52, 20.67], [5.94, 1.68, 20.67], [0.0, 3.84, 20.84], [3.84, 0.0, 20.84], [2.16, 2.19, 21.03], [1.8, 5.93, 21.01], [2.59, 2.63, 22.12], [1.23, 6.46, 21.98], [3.46, 2.0, 22.75], [0.22, 5.92, 22.5], [1.65, 7.55, 22.44], [2.12, 3.7, 22.58], [5.68, 3.8, 23.41], [5.39, 7.52, 23.01], [7.4, 2.5, 23.18], [3.89, 6.07, 23.56], [4.78, 6.85, 23.9], [6.34, 2.83, 23.79], [5.12, 7.01, 25.1], [5.96, 2.13, 24.76], [7.62, 0.17, 24.32], [3.39, 3.8, 24.87], [1.31, 1.28, 25.99], [1.72, 5.9, 25.17], [2.29, 1.1, 26.74], [0.75, 5.21, 25.59], [7.31, 5.77, 25.65], [3.41, 1.51, 26.34], [0.89, 4.02, 25.86], [2.15, 0.53, 27.83], [1.78, 0.46, 48.62], [1.85, 6.5, 47.37], [1.71, 2.11, 47.38], [1.78, 4.3, 46.66], [3.86, 6.64, 46.41], [7.39, 1.98, 46.42], [7.52, 6.52, 46.41], [3.73, 2.09, 46.42], [1.78, 0.46, 45.72], [0.0, 4.64, 45.15], [3.56, 3.96, 45.15], [7.5, 0.49, 45.25], [3.75, 0.44, 45.25], [5.62, 0.46, 44.56], [3.54, 2.06, 43.87], [0.02, 6.55, 43.87], [0.16, 1.71, 43.77], [3.4, 6.91, 43.77], [5.62, 4.31, 44.14], [1.78, 4.31, 43.81], [5.67, 2.24, 42.83], [5.57, 6.38, 42.83], [1.83, 2.46, 42.45], [1.73, 6.15, 42.46], [5.62, 0.47, 41.5], [1.78, 0.47, 41.38], [4.0, 2.93, 41.38], [7.25, 5.7, 41.38], [7.36, 2.75, 41.34], [3.89, 5.87, 41.34], [1.78, 4.31, 40.7], [7.55, 0.76, 40.07], [3.7, 0.17, 40.07], [7.54, 4.32, 40.06], [3.7, 4.29, 40.06], [5.62, 4.3, 39.42], [3.54, 5.89, 38.79], [0.03, 2.72, 38.79], [0.18, 5.62, 38.69], [3.38, 2.99, 38.7], [5.63, 0.47, 38.73], [1.78, 0.46, 38.62], [5.67, 6.1, 37.68], [5.58, 2.52, 37.67], [1.85, 6.35, 37.32], [1.72, 2.26, 37.32], [5.62, 4.31, 36.37], [1.78, 4.31, 36.25], [4.0, 6.77, 36.25], [7.25, 1.86, 36.25], [7.36, 6.59, 36.21], [3.89, 2.03, 36.21], [1.78, 0.46, 35.57], [7.55, 4.6, 34.94], [3.7, 4.01, 34.94], [7.54, 0.48, 34.93], [3.7, 0.45, 34.93], [5.62, 0.46, 34.3], [3.54, 2.05, 33.66], [0.03, 6.57, 33.66], [0.18, 1.78, 33.57], [3.38, 6.83, 33.57], [5.63, 4.31, 33.6], [1.78, 4.31, 33.49], [5.67, 2.31, 32.52], [5.57, 6.3, 32.47], [1.86, 2.53, 32.14], [1.72, 6.09, 32.13], [5.58, 0.5, 31.17], [1.76, 0.46, 30.89], [4.01, 3.24, 31.39], [7.26, 5.64, 31.12], [7.39, 2.71, 31.12], [3.83, 5.93, 31.09], [1.77, 4.28, 30.39], [7.41, 0.78, 29.85], [3.77, 0.11, 29.72], [7.57, 4.29, 29.71], [3.68, 4.29, 29.8], [5.61, 4.29, 29.26], [3.64, 5.84, 28.55], [7.49, 2.63, 28.56], [0.01, 5.62, 28.41], [3.62, 2.61, 28.86], [5.66, 0.32, 28.36], [5.66, 5.89, 27.5], [5.45, 2.48, 27.63], [4.98, 4.16, 26.47]], "relaxed_positions_A": [[5.63, 3.28, 7.38], [5.9, 7.11, 7.38], [7.39, 2.01, 7.62], [4.14, 5.86, 7.62], [5.25, 6.26, 8.0], [6.28, 2.42, 8.0], [5.74, 5.78, 9.08], [5.78, 1.94, 9.08], [7.62, 0.01, 9.32], [3.91, 3.85, 9.32], [2.25, 1.55, 9.3], [1.59, 5.4, 9.3], [2.69, 1.15, 10.4], [1.15, 4.99, 10.4], [0.22, 5.59, 10.97], [3.62, 1.75, 10.96], [1.66, 3.98, 10.94], [2.17, 0.14, 10.94], [5.99, 0.17, 11.43], [5.53, 4.0, 11.44], [4.03, 5.57, 11.48], [7.5, 1.72, 11.48], [5.05, 5.03, 11.97], [6.48, 1.19, 11.97], [5.59, 5.52, 12.98], [5.94, 1.68, 12.98], [0.0, 3.84, 13.15], [3.84, 0.0, 13.15], [2.1, 2.17, 13.32], [1.74, 6.01, 13.32], [2.65, 2.65, 14.35], [1.2, 6.49, 14.35], [3.67, 2.1, 14.83], [0.17, 5.94, 14.83], [1.68, 7.52, 14.9], [2.17, 3.67, 14.9], [6.01, 3.67, 15.25], [5.52, 7.52, 15.25], [7.52, 2.1, 15.32], [4.01, 5.94, 15.32], [5.04, 6.49, 15.8], [6.49, 2.65, 15.8], [5.59, 6.01, 16.83], [5.94, 2.17, 16.83], [0.0, 0.0, 16.99], [3.84, 3.84, 16.99], [2.1, 1.68, 17.16], [1.74, 5.52, 17.16], [2.65, 1.2, 18.19], [1.2, 5.04, 18.19], [0.17, 5.59, 18.67], [3.67, 1.74, 18.67], [1.68, 4.01, 18.74], [2.17, 0.17, 18.74], [6.01, 0.17, 19.09], [5.52, 4.01, 19.09], [4.01, 5.59, 19.16], [7.52, 1.74, 19.16], [5.04, 5.04, 19.64], [6.49, 1.2, 19.64], [5.59, 5.52, 20.67], [5.94, 1.68, 20.67], [0.0, 3.84, 20.84], [3.84, 0.0, 20.84], [2.16, 2.22, 20.99], [1.76, 5.95, 20.96], [2.63, 2.65, 22.07], [1.2, 6.48, 21.94], [3.53, 2.02, 22.66], [0.22, 5.92, 22.5], [1.61, 7.59, 22.37], [2.18, 3.72, 22.55], [5.8, 3.78, 23.11], [5.53, 7.57, 22.85], [7.49, 2.43, 23.05], [3.95, 6.13, 23.21], [4.89, 6.83, 23.65], [6.39, 2.8, 23.57], [5.21, 6.81, 24.85], [5.93, 2.15, 24.53], [7.68, 0.19, 24.36], [3.56, 3.86, 24.84], [1.66, 1.41, 25.66], [1.84, 5.98, 25.08], [2.58, 1.1, 26.45], [0.94, 5.31, 25.66], [7.5, 5.89, 25.82], [3.74, 1.53, 26.16], [1.12, 4.15, 26.01], [2.37, 0.42, 27.45], [1.76, 0.37, 48.61], [1.83, 6.41, 47.36], [1.69, 2.02, 47.37], [1.76, 4.21, 46.65], [3.83, 6.54, 46.4], [7.37, 1.88, 46.41], [7.49, 6.43, 46.4], [3.71, 1.99, 46.41], [1.76, 0.37, 45.71], [-0.02, 4.55, 45.14], [3.54, 3.87, 45.14], [7.47, 0.4, 45.24], [3.72, 0.35, 45.24], [5.6, 0.37, 44.55], [3.52, 1.97, 43.86], [-0.0, 6.46, 43.86], [0.13, 1.62, 43.76], [3.38, 6.82, 43.76], [5.6, 4.22, 44.13], [1.76, 4.22, 43.8], [5.65, 2.15, 42.82], [5.55, 6.29, 42.82], [1.81, 2.37, 42.45], [1.71, 6.06, 42.45], [5.6, 0.38, 41.49], [1.76, 0.37, 41.37], [3.98, 2.84, 41.37], [7.22, 5.61, 41.37], [7.34, 2.65, 41.33], [3.86, 5.78, 41.33], [1.76, 4.22, 40.69], [7.52, 0.67, 40.06], [3.68, 0.08, 40.06], [7.51, 4.23, 40.05], [3.68, 4.2, 40.05], [5.6, 4.21, 39.42], [3.51, 5.8, 38.78], [0.01, 2.63, 38.78], [0.16, 5.53, 38.68], [3.36, 2.89, 38.69], [5.6, 0.37, 38.72], [1.76, 0.37, 38.61], [5.65, 6.0, 37.67], [5.55, 2.42, 37.66], [1.82, 6.26, 37.31], [1.69, 2.17, 37.31], [5.6, 4.22, 36.36], [1.76, 4.22, 36.24], [3.98, 6.68, 36.24], [7.22, 1.76, 36.24], [7.34, 6.5, 36.2], [3.86, 1.93, 36.2], [1.76, 0.37, 35.56], [7.52, 4.51, 34.93], [3.68, 3.92, 34.93], [7.51, 0.39, 34.92], [3.68, 0.36, 34.92], [5.6, 0.37, 34.29], [3.51, 1.96, 33.65], [0.01, 6.48, 33.65], [0.16, 1.69, 33.56], [3.36, 6.74, 33.56], [5.6, 4.22, 33.59], [1.76, 4.21, 33.48], [5.65, 2.2, 32.56], [5.54, 6.22, 32.51], [1.84, 2.44, 32.16], [1.69, 6.0, 32.15], [5.55, 0.4, 31.17], [1.75, 0.36, 30.85], [4.02, 3.11, 31.34], [7.21, 5.51, 31.16], [7.36, 2.62, 31.13], [3.82, 5.83, 31.09], [1.76, 4.18, 30.41], [7.38, 0.68, 29.89], [3.76, 0.01, 29.73], [7.56, 4.18, 29.75], [3.66, 4.2, 29.8], [5.61, 4.19, 29.25], [3.67, 5.76, 28.54], [7.52, 2.53, 28.58], [0.04, 5.58, 28.51], [3.57, 2.56, 28.79], [5.66, 0.26, 28.36], [5.72, 5.81, 27.58], [5.46, 2.43, 27.69], [5.19, 4.1, 26.4]], "largest_force_eV_per_A": 0.178}, "notes_on_the_results": {"warnings": ["The slab of Y₃TaO₇ carries a field, by which its levels are put 0.20 eV higher at the interface than in its middle. The values are less sure for that.", "In the slab of Y₃TaO₇, the elements' potentials have shifted from the bulk's by amounts that differ by 0.31 eV, and their mean places its edges.", "Y₃TaO₇'s bare levels, and so the dipole, are those of its partly filled plane, and may be far from a real surface's. So may the line-up, where the crystals hardly bond."]}, "run_times": ["structure search with the learned potential PET-MAD and D3 (178 atoms): 548 s on 16 vCPUs (Intel Xeon).", "r²SCAN+rVV10 potentials and edges of a bulk crystal in our DFT code, 2 runs (22 to 36 atoms): 6 to 15 s each on 16 vCPUs (AMD EPYC).", "HSE06 band edges of a bulk crystal in our DFT code, 2 runs (22 to 36 atoms): 13 to 16 s each on 60 vCPUs (AMD EPYC).", "r²SCAN+rVV10 relaxation of a slab in our DFT code, 3 runs (88 to 178 atoms): 79 to 799 s each on 16 vCPUs (AMD EPYC, Intel Xeon).", "r²SCAN+rVV10 single point of a slab in our DFT code, 3 runs (88 to 178 atoms): 71 to 259 s each on 16 vCPUs (Intel Xeon)."]}